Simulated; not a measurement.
{"series": "Ordered monolayers: R = 12,12,12-trifluorododecyl; bare rutile TiO₂(110); 3.49 molecules per nm²", "what_changes": "the head", "about": "These values are gathered from the members' own records, and the series may have further members that aren't given here. A pair of members is compared in the methods that have both. The methods disagree on it if two put it in opposite orders, each by more than any stated margin, and it's otherwise too close to tell if one is within that margin. Signs are counted likewise. A percentage is null where the mean size is within the margin. Agreement between methods doesn't show that they're right.", "quantities": [{"quantity": "the energy of the equation, per molecule, in eV", "methods_and_checks": ["Plane-wave PAW DFT in VASP 6.6.1, at 0 K with no vibrations. rev-vdW-DF2 relaxed the structures, and r²SCAN+rVV10, optB88-vdW and BEEF-vdW are single points on those. These calculations missed our marks against measured monolayers, as their changes of work function are off by 69 to 87%, mostly too negative, and their energies are unchecked. A second, harder search of 55 random layers found a packing over 0.1 eV lower for 3 of them, by up to 0.3 eV (16%). It moved their changes of work function, which depend strongly on the packing, by about 0.14 eV (12%) on average, and by up to 1.6 eV."], "members": [{"member": "R–COOH → RCOO* + H*", "rev-vdW-DF2": -2.52, "r²SCAN+rVV10": -2.74, "optB88-vdW": -3.07, "BEEF-vdW": -2.02}, {"member": "R–PO(OH)₂ → RPO₃H* + H*", "note": "Protons moved as it relaxed. In each cell the molecules have given 1 to the face, where by the equation they give 2. The values are of the relaxed structure.", "rev-vdW-DF2": -3.3, "r²SCAN+rVV10": -3.59, "optB88-vdW": -3.89, "BEEF-vdW": -2.56}, {"member": "R–SH → RS* + H*", "note": "Protons moved as it relaxed. In each cell the molecules have given 1 to the face, where by the equation they give 2. The values are of the relaxed structure.", "rev-vdW-DF2": -1.85, "r²SCAN+rVV10": -1.99, "optB88-vdW": -2.35, "BEEF-vdW": -1.31}], "agreement": {"margin": 0.1, "all methods": {"on_each_member's_sign": {"agree": 3, "disagree": 0}, "on_each_pair's_order": {"agree": 3, "disagree": 0}}, "r²SCAN+rVV10 against rev-vdW-DF2": {"on_each_member's_sign": {"agree": 3, "disagree": 0}, "on_each_pair's_order": {"agree": 3, "disagree": 0}, "mean_difference": -0.217, "mean_absolute_difference_as_percent_of_the_mean_size": 8.5, "mean_absolute_difference_in_changes_between_members_as_percent_of_their_mean_size": 10.3}, "optB88-vdW against rev-vdW-DF2": {"on_each_member's_sign": {"agree": 3, "disagree": 0}, "on_each_pair's_order": {"agree": 3, "disagree": 0}, "mean_difference": -0.547, "mean_absolute_difference_as_percent_of_the_mean_size": 21.4, "mean_absolute_difference_in_changes_between_members_as_percent_of_their_mean_size": 6.2}, "BEEF-vdW against rev-vdW-DF2": {"on_each_member's_sign": {"agree": 3, "disagree": 0}, "on_each_pair's_order": {"agree": 3, "disagree": 0}, "mean_difference": 0.593, "mean_absolute_difference_as_percent_of_the_mean_size": 23.2, "mean_absolute_difference_in_changes_between_members_as_percent_of_their_mean_size": 16.6}}}, {"quantity": "the change of work function, in eV", "methods_and_checks": ["Plane-wave PAW DFT in VASP 6.6.1, at 0 K with no vibrations. rev-vdW-DF2 relaxed the structures, and r²SCAN+rVV10, optB88-vdW and BEEF-vdW are single points on those. These calculations missed our marks against measured monolayers, as their changes of work function are off by 69 to 87%, mostly too negative, and their energies are unchecked. A second, harder search of 55 random layers found a packing over 0.1 eV lower for 3 of them, by up to 0.3 eV (16%). It moved their changes of work function, which depend strongly on the packing, by about 0.14 eV (12%) on average, and by up to 1.6 eV."], "members": [{"member": "R–COOH → RCOO* + H*", "rev-vdW-DF2": -0.63, "r²SCAN+rVV10": -0.64, "optB88-vdW": -0.62, "BEEF-vdW": -0.52}, {"member": "R–PO(OH)₂ → RPO₃H* + H*", "note": "Protons moved as it relaxed. In each cell the molecules have given 1 to the face, where by the equation they give 2. The values are of the relaxed structure.", "rev-vdW-DF2": -0.52, "r²SCAN+rVV10": -0.53, "optB88-vdW": -0.52, "BEEF-vdW": -0.46}, {"member": "R–SH → RS* + H*", "note": "Protons moved as it relaxed. In each cell the molecules have given 1 to the face, where by the equation they give 2. The values are of the relaxed structure.", "rev-vdW-DF2": 0.43, "r²SCAN+rVV10": 0.45, "optB88-vdW": 0.43, "BEEF-vdW": 0.5}], "agreement": {"margin": 0.3, "all methods": {"on_each_member's_sign": {"agree": 3, "disagree": 0}, "on_each_pair's_order": {"agree": 2, "disagree": 0, "too_close_to_tell": 1}}, "r²SCAN+rVV10 against rev-vdW-DF2": {"on_each_member's_sign": {"agree": 3, "disagree": 0}, "on_each_pair's_order": {"agree": 2, "disagree": 0, "too_close_to_tell": 1}, "mean_difference": 0.0, "mean_absolute_difference_as_percent_of_the_mean_size": 2.5, "mean_absolute_difference_in_changes_between_members_as_percent_of_their_mean_size": 2.8}, "optB88-vdW against rev-vdW-DF2": {"on_each_member's_sign": {"agree": 3, "disagree": 0}, "on_each_pair's_order": {"agree": 2, "disagree": 0, "too_close_to_tell": 1}, "mean_difference": 0.00333, "mean_absolute_difference_as_percent_of_the_mean_size": 0.6, "mean_absolute_difference_in_changes_between_members_as_percent_of_their_mean_size": 0.9}, "BEEF-vdW against rev-vdW-DF2": {"on_each_member's_sign": {"agree": 3, "disagree": 0}, "on_each_pair's_order": {"agree": 2, "disagree": 0, "too_close_to_tell": 1}, "mean_difference": 0.08, "mean_absolute_difference_as_percent_of_the_mean_size": 15.2, "mean_absolute_difference_in_changes_between_members_as_percent_of_their_mean_size": 4.7}}}]}